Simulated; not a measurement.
{"series": "Thermal ALD from Ni(CO)4 and AlCl3 and then H2", "what_changes": "the film or its face", "about": "These values are gathered from the members' own records, and the series may have further members that aren't given here. A pair of members is compared in the methods that have both. The methods disagree on it if two put it in opposite orders, each by more than any stated margin, and it's otherwise too close to tell if one is within that margin. Signs are counted likewise. A percentage is null where the mean size is within the margin. Agreement between methods doesn't show that they're right.", "quantities": [{"quantity": "the lowest temperature at which the precursor by itself goes on depositing its metal, or a carbide, nitride, oxide or phosphide of it, in K", "methods_and_checks": ["Our own mean-field simulations of thermal ALD on one face of the film, every 25 °C from 50 to 650 °C, with rate constants from plane-wave DFT: rev-vdW-DF2's structures and vibrations, and each functional's single points. Doses are 10 Pa of the precursor for 2 s and 100 Pa of each co-reactant for 10 s. optB88-vdW is close kin to rev-vdW-DF2, and RPBE has no dispersion, which can give a molecule a false barrier to landing. The model has only the film's own surface and buries free carbon only where a quantity says so, so it can miss the decomposition that ends a real window. It assumes that by-products never return, so that an uphill cycle can run, that a dose of Si or B limits itself, and that just one layer of a compound film can react in a cycle, and mixes freely. It also assumes that H and a co-reactant's own species don't crowd the precursor's, though in DFT's layers they do. Many windows rest on that, so a note gives rev-vdW-DF2's value with shared crowding where it differs. Each cycle has its own list of steps, whose choice can change a carbon-bearing precursor's growth hundreds of times, and decide whether there is any. A full layer can jam, since a step's products need their whole size in it, which can give a false lack of growth. Growth can be very sensitive to those sizes: making one residue 7% smaller cut one cycle's a hundredfold, and giving fragments that differ only in H their own sizes, in place of one, moved some onsets by over 200 K, in several functionals alike. Growth counts as the film's where it's near its composition, the precursor doesn't go on depositing with its residues, and no one foreign solid stays favoured, with over one atom a nm² of its foreign elements on the face, through all the doses (in unlimited growth, the precursor's) of the last cycle, or of most of the last ones where they swing. One usually is after some dose, so a real film may be impure. Growth doesn't count as self-limited where a longer dose of the precursor, or of a co-reactant with Al or Zn, was found to raise the deposit steeply, to several layers. All four functionals put every checked deposition from a halide, a carbonyl or RuO4 too far uphill, by about half of its enthalpy's mean size, so a lack of growth, or etching, may be false even where they agree. This model missed our pass mark against published processes (70% of each outcome right, and temperatures within 50 K, better than guessing their median and 75% in order). So did an earlier version, whose cases guided its changes. It ran at its own doses, on flat faces, and is fitted to no case, but wasn't built blind to any. Growth counted, self-limited or not, at any temperature that the paper tried, unless one foreign solid stayed favoured. The figures are rev-vdW-DF2's. Its new cases are too few for a pass. Of 6 processes that grew the metal, it grew it in 3, but all of those are just old cases with one more dose. In 6 that grew an oxide or a nitride, it grew no metal, but nothing else either. For 7 precursors, its temperatures of decomposition were a mean 219 K from the published ones (42% of the absolute temperature; +162 K with its sign), or 120 K (23%; +40 K) if their carbon can become graphite, against 85 K for guessing their median. Many of the published ones are only upper bounds, and one is disputed. On the old cases, which are no test of the changes, it grew the metal in 19 of the 24 that did (RPBE in 4, and rev-vdW-DF2 in 2 if every adsorbate crowds every other), and wrongly in 3 of the 11 that didn't. It was off by 78 K (16%; +58 K) in 18 lowest reported temperatures of growth, against 47 K for guessing, and by 267 K (50%; +255 K) in 8 of decomposition, or 126 K (24%; +37 K) with graphite, against 86 K. Temperatures outside 50 to 650 °C count as those ends, and without graphite 9 of the 15 precursors didn't decompose below 650 °C. Most of the processes that grew the metal burn the ligands of Ru, Rh or Ir, and none confirms the model's growth from a chloride, or of a silicide or an aluminide. The model also missed our pass mark on published processes for Co, Cu, Ni, Pt, W and four nitrides, with no silicide or aluminide among them. They were listed beforehand, but the model was then changed after runs on closely related cycles, and a few weren't calculated. In rev-vdW-DF2 it grew the metal in 13 of 15 that did (7 if every adsorbate crowds every other, and 4 in RPBE), though two of those were only a Cu precursor's own decomposition. The count stayed at 13 until more of nitrogen's steps were added, which made it 14, but that came after these results had been seen, so the gain is no test. It grew the metal in just 2 of 12 more that had been set aside as poorer tests. It grew a conducting nitride in 2 of 10 that did, and only from 450 °C. Of 28 that gave an oxide, another nitride or nothing, it wrongly grew the conductor in 11 (4 with that crowding), and nothing in 14. With O₂ or O₃ as the only co-reactant, all 12 processes of Co, Cu, Ni and W really gave oxides, but it gave the metal in 7. It was off by a mean 122 K (23% of the absolute temperature; +89 K with its sign) in 11 lowest reported temperatures of growth, most of all on the nitrides, against 79 K for guessing their median. In 11 temperatures of decomposition, many only bounds and none on Cu or Ni, it was off by 264 K (51%; +264 K), or 135 K (26%; +84 K) with graphite, against 66 K. Those figures count as 650 °C the 2 that didn't grow below that, and the 7 that didn't decompose (1 with graphite)."], "members": [{"member": "NiAl(100)", "note": "With shared crowding, 398 K. Any metal from the precursor by itself grows at this compound face's rates, though it would soon cover the face, so such growth may be false. The precursor's carbon has no sink in the model's main runs, so any that stays shuts the face, and limits the growth by assumption. A lack of deposition by the precursor alone, or a window's upper end, is therefore no sign that it's stable. In the other limit, if its carbon can also become graphite with no barrier, which may be too easy, the precursor alone first goes on depositing at 125 °C in rev-vdW-DF2. Only bare C atoms and chains become graphite, so any other fragments can jam the face, and delay that by over 100 K. Near or below the simulated amounts of O*, DFT's layers rebuild the face or react, so their saturation is unsure, and a real face may go on reacting.", "rev-vdW-DF2": 373.0, "r²SCAN+rVV10": 423.0, "optB88-vdW": 373.0, "RPBE": 523.0}, {"member": "NiAl(110)", "note": "Perhaps lower in rev-vdW-DF2, optB88-vdW and RPBE. With shared crowding, 348 K. Any metal from the precursor by itself grows at this compound face's rates, though it would soon cover the face, so such growth may be false. The precursor's carbon has no sink in the model's main runs, so any that stays shuts the face, and limits the growth by assumption. A lack of deposition by the precursor alone, or a window's upper end, is therefore no sign that it's stable. In the other limit, if its carbon can also become graphite with no barrier, which may be too easy, the precursor alone first goes on depositing at 50 °C in rev-vdW-DF2. Only bare C atoms and chains become graphite, so any other fragments can jam the face, and delay that by over 100 K.", "rev-vdW-DF2": 323.0, "r²SCAN+rVV10": 348.0, "optB88-vdW": 323.0, "RPBE": 323.0}, {"member": "Ni₂Al₃(10-11)", "note": "No temperature can be given in RPBE. Perhaps lower in optB88-vdW. With shared crowding, 373 K. Any metal from the precursor by itself grows at this compound face's rates, though it would soon cover the face, so such growth may be false. The precursor's carbon has no sink in the model's main runs, so any that stays shuts the face, and limits the growth by assumption. A lack of deposition by the precursor alone, or a window's upper end, is therefore no sign that it's stable. In the other limit, if its carbon can also become graphite with no barrier, which may be too easy, the precursor alone first goes on depositing at 75 °C in rev-vdW-DF2. Only bare C atoms and chains become graphite, so any other fragments can jam the face, and delay that by over 100 K.", "rev-vdW-DF2": 348.0, "r²SCAN+rVV10": 398.0, "optB88-vdW": 323.0}], "agreement": {"margin": 25.0, "all methods but RPBE": {"on_each_member's_sign": {"agree": 3, "disagree": 0}, "on_each_pair's_order": {"agree": 1, "disagree": 0, "too_close_to_tell": 2}}, "all methods": {"on_each_member's_sign": {"agree": 3, "disagree": 0}, "on_each_pair's_order": {"agree": 1, "disagree": 0, "too_close_to_tell": 2}}, "r²SCAN+rVV10 against rev-vdW-DF2": {"on_each_member's_sign": {"agree": 3, "disagree": 0}, "on_each_pair's_order": {"agree": 1, "disagree": 0, "too_close_to_tell": 2}, "mean_difference": 41.7, "mean_absolute_difference_as_percent_of_the_mean_size": 12.0, "mean_absolute_difference_in_changes_between_members_as_percent_of_their_mean_size": 50.0}, "optB88-vdW against rev-vdW-DF2": {"on_each_member's_sign": {"agree": 3, "disagree": 0}, "on_each_pair's_order": {"agree": 1, "disagree": 0, "too_close_to_tell": 2}, "mean_difference": -8.33, "mean_absolute_difference_as_percent_of_the_mean_size": 2.4, "mean_absolute_difference_in_changes_between_members_as_percent_of_their_mean_size": 50.0}, "RPBE against rev-vdW-DF2": {"on_each_member's_sign": {"agree": 2, "disagree": 0}, "on_each_pair's_order": {"agree": 1, "disagree": 0}, "mean_difference": 75.0, "mean_absolute_difference_as_percent_of_the_mean_size": 21.6, "mean_absolute_difference_in_changes_between_members_as_percent_of_their_mean_size": 300.0}}}, {"quantity": "the lowest temperature at which one dose of the precursor by itself leaves a C atom a nm² in broken ligands, in K", "methods_and_checks": ["Our own mean-field simulations of thermal ALD on one face of the film, every 25 °C from 50 to 650 °C, with rate constants from plane-wave DFT: rev-vdW-DF2's structures and vibrations, and each functional's single points. Doses are 10 Pa of the precursor for 2 s and 100 Pa of each co-reactant for 10 s. optB88-vdW is close kin to rev-vdW-DF2, and RPBE has no dispersion, which can give a molecule a false barrier to landing. The model has only the film's own surface and buries free carbon only where a quantity says so, so it can miss the decomposition that ends a real window. It assumes that by-products never return, so that an uphill cycle can run, that a dose of Si or B limits itself, and that just one layer of a compound film can react in a cycle, and mixes freely. It also assumes that H and a co-reactant's own species don't crowd the precursor's, though in DFT's layers they do. Many windows rest on that, so a note gives rev-vdW-DF2's value with shared crowding where it differs. Each cycle has its own list of steps, whose choice can change a carbon-bearing precursor's growth hundreds of times, and decide whether there is any. A full layer can jam, since a step's products need their whole size in it, which can give a false lack of growth. Growth can be very sensitive to those sizes: making one residue 7% smaller cut one cycle's a hundredfold, and giving fragments that differ only in H their own sizes, in place of one, moved some onsets by over 200 K, in several functionals alike. Growth counts as the film's where it's near its composition, the precursor doesn't go on depositing with its residues, and no one foreign solid stays favoured, with over one atom a nm² of its foreign elements on the face, through all the doses (in unlimited growth, the precursor's) of the last cycle, or of most of the last ones where they swing. One usually is after some dose, so a real film may be impure. Growth doesn't count as self-limited where a longer dose of the precursor, or of a co-reactant with Al or Zn, was found to raise the deposit steeply, to several layers. All four functionals put every checked deposition from a halide, a carbonyl or RuO4 too far uphill, by about half of its enthalpy's mean size, so a lack of growth, or etching, may be false even where they agree. This model missed our pass mark against published processes (70% of each outcome right, and temperatures within 50 K, better than guessing their median and 75% in order). So did an earlier version, whose cases guided its changes. It ran at its own doses, on flat faces, and is fitted to no case, but wasn't built blind to any. Growth counted, self-limited or not, at any temperature that the paper tried, unless one foreign solid stayed favoured. The figures are rev-vdW-DF2's. Its new cases are too few for a pass. Of 6 processes that grew the metal, it grew it in 3, but all of those are just old cases with one more dose. In 6 that grew an oxide or a nitride, it grew no metal, but nothing else either. For 7 precursors, its temperatures of decomposition were a mean 219 K from the published ones (42% of the absolute temperature; +162 K with its sign), or 120 K (23%; +40 K) if their carbon can become graphite, against 85 K for guessing their median. Many of the published ones are only upper bounds, and one is disputed. On the old cases, which are no test of the changes, it grew the metal in 19 of the 24 that did (RPBE in 4, and rev-vdW-DF2 in 2 if every adsorbate crowds every other), and wrongly in 3 of the 11 that didn't. It was off by 78 K (16%; +58 K) in 18 lowest reported temperatures of growth, against 47 K for guessing, and by 267 K (50%; +255 K) in 8 of decomposition, or 126 K (24%; +37 K) with graphite, against 86 K. Temperatures outside 50 to 650 °C count as those ends, and without graphite 9 of the 15 precursors didn't decompose below 650 °C. Most of the processes that grew the metal burn the ligands of Ru, Rh or Ir, and none confirms the model's growth from a chloride, or of a silicide or an aluminide. The model also missed our pass mark on published processes for Co, Cu, Ni, Pt, W and four nitrides, with no silicide or aluminide among them. They were listed beforehand, but the model was then changed after runs on closely related cycles, and a few weren't calculated. In rev-vdW-DF2 it grew the metal in 13 of 15 that did (7 if every adsorbate crowds every other, and 4 in RPBE), though two of those were only a Cu precursor's own decomposition. The count stayed at 13 until more of nitrogen's steps were added, which made it 14, but that came after these results had been seen, so the gain is no test. It grew the metal in just 2 of 12 more that had been set aside as poorer tests. It grew a conducting nitride in 2 of 10 that did, and only from 450 °C. Of 28 that gave an oxide, another nitride or nothing, it wrongly grew the conductor in 11 (4 with that crowding), and nothing in 14. With O₂ or O₃ as the only co-reactant, all 12 processes of Co, Cu, Ni and W really gave oxides, but it gave the metal in 7. It was off by a mean 122 K (23% of the absolute temperature; +89 K with its sign) in 11 lowest reported temperatures of growth, most of all on the nitrides, against 79 K for guessing their median. In 11 temperatures of decomposition, many only bounds and none on Cu or Ni, it was off by 264 K (51%; +264 K), or 135 K (26%; +84 K) with graphite, against 66 K. Those figures count as 650 °C the 2 that didn't grow below that, and the 7 that didn't decompose (1 with graphite)."], "members": [{"member": "NiAl(100)", "note": "Perhaps lower in rev-vdW-DF2, optB88-vdW and RPBE. Any metal from the precursor by itself grows at this compound face's rates, though it would soon cover the face, so such growth may be false. The precursor's carbon has no sink in the model's main runs, so any that stays shuts the face, and limits the growth by assumption. A lack of deposition by the precursor alone, or a window's upper end, is therefore no sign that it's stable. In the other limit, if its carbon can also become graphite with no barrier, which may be too easy, the precursor alone first goes on depositing at 125 °C in rev-vdW-DF2. Only bare C atoms and chains become graphite, so any other fragments can jam the face, and delay that by over 100 K. Near or below the simulated amounts of O*, DFT's layers rebuild the face or react, so their saturation is unsure, and a real face may go on reacting.", "rev-vdW-DF2": 323.0, "r²SCAN+rVV10": 373.0, "optB88-vdW": 323.0, "RPBE": 323.0}, {"member": "NiAl(110)", "note": "None up to 923 K in RPBE. With shared crowding, none. Any metal from the precursor by itself grows at this compound face's rates, though it would soon cover the face, so such growth may be false. The precursor's carbon has no sink in the model's main runs, so any that stays shuts the face, and limits the growth by assumption. A lack of deposition by the precursor alone, or a window's upper end, is therefore no sign that it's stable. In the other limit, if its carbon can also become graphite with no barrier, which may be too easy, the precursor alone first goes on depositing at 50 °C in rev-vdW-DF2. Only bare C atoms and chains become graphite, so any other fragments can jam the face, and delay that by over 100 K.", "rev-vdW-DF2": 748.0, "r²SCAN+rVV10": 673.0, "optB88-vdW": 823.0}, {"member": "Ni₂Al₃(10-11)", "note": "None up to 923 K in RPBE. Any metal from the precursor by itself grows at this compound face's rates, though it would soon cover the face, so such growth may be false. The precursor's carbon has no sink in the model's main runs, so any that stays shuts the face, and limits the growth by assumption. A lack of deposition by the precursor alone, or a window's upper end, is therefore no sign that it's stable. In the other limit, if its carbon can also become graphite with no barrier, which may be too easy, the precursor alone first goes on depositing at 75 °C in rev-vdW-DF2. Only bare C atoms and chains become graphite, so any other fragments can jam the face, and delay that by over 100 K.", "rev-vdW-DF2": 398.0, "r²SCAN+rVV10": 473.0, "optB88-vdW": 348.0}], "agreement": {"margin": 25.0, "all methods but RPBE": {"on_each_member's_sign": {"agree": 3, "disagree": 0}, "on_each_pair's_order": {"agree": 2, "disagree": 0, "too_close_to_tell": 1}}, "all methods": {"on_each_member's_sign": {"agree": 3, "disagree": 0}, "on_each_pair's_order": {"agree": 2, "disagree": 0, "too_close_to_tell": 1}}, "r²SCAN+rVV10 against rev-vdW-DF2": {"on_each_member's_sign": {"agree": 3, "disagree": 0}, "on_each_pair's_order": {"agree": 3, "disagree": 0}, "mean_difference": 16.7, "mean_absolute_difference_as_percent_of_the_mean_size": 13.6, "mean_absolute_difference_in_changes_between_members_as_percent_of_their_mean_size": 35.3}, "optB88-vdW against rev-vdW-DF2": {"on_each_member's_sign": {"agree": 3, "disagree": 0}, "on_each_pair's_order": {"agree": 2, "disagree": 0, "too_close_to_tell": 1}, "mean_difference": 8.33, "mean_absolute_difference_as_percent_of_the_mean_size": 8.5, "mean_absolute_difference_in_changes_between_members_as_percent_of_their_mean_size": 29.4}}}, {"quantity": "the lowest temperature at which the precursor by itself goes on depositing if its carbon can also become graphite with no barrier, in K", "methods_and_checks": ["Our own mean-field simulations of thermal ALD on one face of the film, every 25 °C from 50 to 650 °C, with rate constants from plane-wave DFT: rev-vdW-DF2's structures and vibrations, and each functional's single points. Doses are 10 Pa of the precursor for 2 s and 100 Pa of each co-reactant for 10 s. optB88-vdW is close kin to rev-vdW-DF2, and RPBE has no dispersion, which can give a molecule a false barrier to landing. The model has only the film's own surface and buries free carbon only where a quantity says so, so it can miss the decomposition that ends a real window. It assumes that by-products never return, so that an uphill cycle can run, that a dose of Si or B limits itself, and that just one layer of a compound film can react in a cycle, and mixes freely. It also assumes that H and a co-reactant's own species don't crowd the precursor's, though in DFT's layers they do. Many windows rest on that, so a note gives rev-vdW-DF2's value with shared crowding where it differs. Each cycle has its own list of steps, whose choice can change a carbon-bearing precursor's growth hundreds of times, and decide whether there is any. A full layer can jam, since a step's products need their whole size in it, which can give a false lack of growth. Growth can be very sensitive to those sizes: making one residue 7% smaller cut one cycle's a hundredfold, and giving fragments that differ only in H their own sizes, in place of one, moved some onsets by over 200 K, in several functionals alike. Growth counts as the film's where it's near its composition, the precursor doesn't go on depositing with its residues, and no one foreign solid stays favoured, with over one atom a nm² of its foreign elements on the face, through all the doses (in unlimited growth, the precursor's) of the last cycle, or of most of the last ones where they swing. One usually is after some dose, so a real film may be impure. Growth doesn't count as self-limited where a longer dose of the precursor, or of a co-reactant with Al or Zn, was found to raise the deposit steeply, to several layers. All four functionals put every checked deposition from a halide, a carbonyl or RuO4 too far uphill, by about half of its enthalpy's mean size, so a lack of growth, or etching, may be false even where they agree. This model missed our pass mark against published processes (70% of each outcome right, and temperatures within 50 K, better than guessing their median and 75% in order). So did an earlier version, whose cases guided its changes. It ran at its own doses, on flat faces, and is fitted to no case, but wasn't built blind to any. Growth counted, self-limited or not, at any temperature that the paper tried, unless one foreign solid stayed favoured. The figures are rev-vdW-DF2's. Its new cases are too few for a pass. Of 6 processes that grew the metal, it grew it in 3, but all of those are just old cases with one more dose. In 6 that grew an oxide or a nitride, it grew no metal, but nothing else either. For 7 precursors, its temperatures of decomposition were a mean 219 K from the published ones (42% of the absolute temperature; +162 K with its sign), or 120 K (23%; +40 K) if their carbon can become graphite, against 85 K for guessing their median. Many of the published ones are only upper bounds, and one is disputed. On the old cases, which are no test of the changes, it grew the metal in 19 of the 24 that did (RPBE in 4, and rev-vdW-DF2 in 2 if every adsorbate crowds every other), and wrongly in 3 of the 11 that didn't. It was off by 78 K (16%; +58 K) in 18 lowest reported temperatures of growth, against 47 K for guessing, and by 267 K (50%; +255 K) in 8 of decomposition, or 126 K (24%; +37 K) with graphite, against 86 K. Temperatures outside 50 to 650 °C count as those ends, and without graphite 9 of the 15 precursors didn't decompose below 650 °C. Most of the processes that grew the metal burn the ligands of Ru, Rh or Ir, and none confirms the model's growth from a chloride, or of a silicide or an aluminide. The model also missed our pass mark on published processes for Co, Cu, Ni, Pt, W and four nitrides, with no silicide or aluminide among them. They were listed beforehand, but the model was then changed after runs on closely related cycles, and a few weren't calculated. In rev-vdW-DF2 it grew the metal in 13 of 15 that did (7 if every adsorbate crowds every other, and 4 in RPBE), though two of those were only a Cu precursor's own decomposition. The count stayed at 13 until more of nitrogen's steps were added, which made it 14, but that came after these results had been seen, so the gain is no test. It grew the metal in just 2 of 12 more that had been set aside as poorer tests. It grew a conducting nitride in 2 of 10 that did, and only from 450 °C. Of 28 that gave an oxide, another nitride or nothing, it wrongly grew the conductor in 11 (4 with that crowding), and nothing in 14. With O₂ or O₃ as the only co-reactant, all 12 processes of Co, Cu, Ni and W really gave oxides, but it gave the metal in 7. It was off by a mean 122 K (23% of the absolute temperature; +89 K with its sign) in 11 lowest reported temperatures of growth, most of all on the nitrides, against 79 K for guessing their median. In 11 temperatures of decomposition, many only bounds and none on Cu or Ni, it was off by 264 K (51%; +264 K), or 135 K (26%; +84 K) with graphite, against 66 K. Those figures count as 650 °C the 2 that didn't grow below that, and the 7 that didn't decompose (1 with graphite)."], "members": [{"member": "NiAl(100)", "note": "Any metal from the precursor by itself grows at this compound face's rates, though it would soon cover the face, so such growth may be false. The precursor's carbon has no sink in the model's main runs, so any that stays shuts the face, and limits the growth by assumption. A lack of deposition by the precursor alone, or a window's upper end, is therefore no sign that it's stable. In the other limit, if its carbon can also become graphite with no barrier, which may be too easy, the precursor alone first goes on depositing at 125 °C in rev-vdW-DF2. Only bare C atoms and chains become graphite, so any other fragments can jam the face, and delay that by over 100 K. Near or below the simulated amounts of O*, DFT's layers rebuild the face or react, so their saturation is unsure, and a real face may go on reacting.", "rev-vdW-DF2": 398.0, "r²SCAN+rVV10": 448.0, "optB88-vdW": 373.0, "RPBE": 598.0}, {"member": "NiAl(110)", "note": "Perhaps lower in rev-vdW-DF2, optB88-vdW and RPBE. With shared crowding, 348 K. Any metal from the precursor by itself grows at this compound face's rates, though it would soon cover the face, so such growth may be false. The precursor's carbon has no sink in the model's main runs, so any that stays shuts the face, and limits the growth by assumption. A lack of deposition by the precursor alone, or a window's upper end, is therefore no sign that it's stable. In the other limit, if its carbon can also become graphite with no barrier, which may be too easy, the precursor alone first goes on depositing at 50 °C in rev-vdW-DF2. Only bare C atoms and chains become graphite, so any other fragments can jam the face, and delay that by over 100 K.", "rev-vdW-DF2": 323.0, "r²SCAN+rVV10": 348.0, "optB88-vdW": 323.0, "RPBE": 323.0}, {"member": "Ni₂Al₃(10-11)", "note": "No temperature can be given in RPBE. Perhaps lower in optB88-vdW. With shared crowding, 373 K. Any metal from the precursor by itself grows at this compound face's rates, though it would soon cover the face, so such growth may be false. The precursor's carbon has no sink in the model's main runs, so any that stays shuts the face, and limits the growth by assumption. A lack of deposition by the precursor alone, or a window's upper end, is therefore no sign that it's stable. In the other limit, if its carbon can also become graphite with no barrier, which may be too easy, the precursor alone first goes on depositing at 75 °C in rev-vdW-DF2. Only bare C atoms and chains become graphite, so any other fragments can jam the face, and delay that by over 100 K.", "rev-vdW-DF2": 348.0, "r²SCAN+rVV10": 423.0, "optB88-vdW": 323.0}], "agreement": {"margin": 25.0, "all methods but RPBE": {"on_each_member's_sign": {"agree": 3, "disagree": 0}, "on_each_pair's_order": {"agree": 1, "disagree": 0, "too_close_to_tell": 2}}, "all methods": {"on_each_member's_sign": {"agree": 3, "disagree": 0}, "on_each_pair's_order": {"agree": 1, "disagree": 0, "too_close_to_tell": 2}}, "r²SCAN+rVV10 against rev-vdW-DF2": {"on_each_member's_sign": {"agree": 3, "disagree": 0}, "on_each_pair's_order": {"agree": 1, "disagree": 0, "too_close_to_tell": 2}, "mean_difference": 50.0, "mean_absolute_difference_as_percent_of_the_mean_size": 14.0, "mean_absolute_difference_in_changes_between_members_as_percent_of_their_mean_size": 66.7}, "optB88-vdW against rev-vdW-DF2": {"on_each_member's_sign": {"agree": 3, "disagree": 0}, "on_each_pair's_order": {"agree": 2, "disagree": 0, "too_close_to_tell": 1}, "mean_difference": -16.7, "mean_absolute_difference_as_percent_of_the_mean_size": 4.7, "mean_absolute_difference_in_changes_between_members_as_percent_of_their_mean_size": 33.3}, "RPBE against rev-vdW-DF2": {"on_each_member's_sign": {"agree": 2, "disagree": 0}, "on_each_pair's_order": {"agree": 1, "disagree": 0}, "mean_difference": 100.0, "mean_absolute_difference_as_percent_of_the_mean_size": 27.7, "mean_absolute_difference_in_changes_between_members_as_percent_of_their_mean_size": 266.7}}}, {"quantity": "the width of the film's window of self-limited growth up to 400 °C, in K (25 for each temperature in it)", "methods_and_checks": ["Our own mean-field simulations of thermal ALD on one face of the film, every 25 °C from 50 to 650 °C, with rate constants from plane-wave DFT: rev-vdW-DF2's structures and vibrations, and each functional's single points. Doses are 10 Pa of the precursor for 2 s and 100 Pa of each co-reactant for 10 s. optB88-vdW is close kin to rev-vdW-DF2, and RPBE has no dispersion, which can give a molecule a false barrier to landing. The model has only the film's own surface and buries free carbon only where a quantity says so, so it can miss the decomposition that ends a real window. It assumes that by-products never return, so that an uphill cycle can run, that a dose of Si or B limits itself, and that just one layer of a compound film can react in a cycle, and mixes freely. It also assumes that H and a co-reactant's own species don't crowd the precursor's, though in DFT's layers they do. Many windows rest on that, so a note gives rev-vdW-DF2's value with shared crowding where it differs. Each cycle has its own list of steps, whose choice can change a carbon-bearing precursor's growth hundreds of times, and decide whether there is any. A full layer can jam, since a step's products need their whole size in it, which can give a false lack of growth. Growth can be very sensitive to those sizes: making one residue 7% smaller cut one cycle's a hundredfold, and giving fragments that differ only in H their own sizes, in place of one, moved some onsets by over 200 K, in several functionals alike. Growth counts as the film's where it's near its composition, the precursor doesn't go on depositing with its residues, and no one foreign solid stays favoured, with over one atom a nm² of its foreign elements on the face, through all the doses (in unlimited growth, the precursor's) of the last cycle, or of most of the last ones where they swing. One usually is after some dose, so a real film may be impure. Growth doesn't count as self-limited where a longer dose of the precursor, or of a co-reactant with Al or Zn, was found to raise the deposit steeply, to several layers. All four functionals put every checked deposition from a halide, a carbonyl or RuO4 too far uphill, by about half of its enthalpy's mean size, so a lack of growth, or etching, may be false even where they agree. This model missed our pass mark against published processes (70% of each outcome right, and temperatures within 50 K, better than guessing their median and 75% in order). So did an earlier version, whose cases guided its changes. It ran at its own doses, on flat faces, and is fitted to no case, but wasn't built blind to any. Growth counted, self-limited or not, at any temperature that the paper tried, unless one foreign solid stayed favoured. The figures are rev-vdW-DF2's. Its new cases are too few for a pass. Of 6 processes that grew the metal, it grew it in 3, but all of those are just old cases with one more dose. In 6 that grew an oxide or a nitride, it grew no metal, but nothing else either. For 7 precursors, its temperatures of decomposition were a mean 219 K from the published ones (42% of the absolute temperature; +162 K with its sign), or 120 K (23%; +40 K) if their carbon can become graphite, against 85 K for guessing their median. Many of the published ones are only upper bounds, and one is disputed. On the old cases, which are no test of the changes, it grew the metal in 19 of the 24 that did (RPBE in 4, and rev-vdW-DF2 in 2 if every adsorbate crowds every other), and wrongly in 3 of the 11 that didn't. It was off by 78 K (16%; +58 K) in 18 lowest reported temperatures of growth, against 47 K for guessing, and by 267 K (50%; +255 K) in 8 of decomposition, or 126 K (24%; +37 K) with graphite, against 86 K. Temperatures outside 50 to 650 °C count as those ends, and without graphite 9 of the 15 precursors didn't decompose below 650 °C. Most of the processes that grew the metal burn the ligands of Ru, Rh or Ir, and none confirms the model's growth from a chloride, or of a silicide or an aluminide. The model also missed our pass mark on published processes for Co, Cu, Ni, Pt, W and four nitrides, with no silicide or aluminide among them. They were listed beforehand, but the model was then changed after runs on closely related cycles, and a few weren't calculated. In rev-vdW-DF2 it grew the metal in 13 of 15 that did (7 if every adsorbate crowds every other, and 4 in RPBE), though two of those were only a Cu precursor's own decomposition. The count stayed at 13 until more of nitrogen's steps were added, which made it 14, but that came after these results had been seen, so the gain is no test. It grew the metal in just 2 of 12 more that had been set aside as poorer tests. It grew a conducting nitride in 2 of 10 that did, and only from 450 °C. Of 28 that gave an oxide, another nitride or nothing, it wrongly grew the conductor in 11 (4 with that crowding), and nothing in 14. With O₂ or O₃ as the only co-reactant, all 12 processes of Co, Cu, Ni and W really gave oxides, but it gave the metal in 7. It was off by a mean 122 K (23% of the absolute temperature; +89 K with its sign) in 11 lowest reported temperatures of growth, most of all on the nitrides, against 79 K for guessing their median. In 11 temperatures of decomposition, many only bounds and none on Cu or Ni, it was off by 264 K (51%; +264 K), or 135 K (26%; +84 K) with graphite, against 66 K. Those figures count as 650 °C the 2 that didn't grow below that, and the 7 that didn't decompose (1 with graphite)."], "members": [{"member": "NiAl(100)", "note": "Any metal from the precursor by itself grows at this compound face's rates, though it would soon cover the face, so such growth may be false. The precursor's carbon has no sink in the model's main runs, so any that stays shuts the face, and limits the growth by assumption. A lack of deposition by the precursor alone, or a window's upper end, is therefore no sign that it's stable. In the other limit, if its carbon can also become graphite with no barrier, which may be too easy, the precursor alone first goes on depositing at 125 °C in rev-vdW-DF2. Only bare C atoms and chains become graphite, so any other fragments can jam the face, and delay that by over 100 K. Near or below the simulated amounts of O*, DFT's layers rebuild the face or react, so their saturation is unsure, and a real face may go on reacting.", "rev-vdW-DF2": 0.0, "r²SCAN+rVV10": 0.0, "optB88-vdW": 0.0, "RPBE": 0.0}, {"member": "NiAl(110)", "note": "Any metal from the precursor by itself grows at this compound face's rates, though it would soon cover the face, so such growth may be false. The precursor's carbon has no sink in the model's main runs, so any that stays shuts the face, and limits the growth by assumption. A lack of deposition by the precursor alone, or a window's upper end, is therefore no sign that it's stable. In the other limit, if its carbon can also become graphite with no barrier, which may be too easy, the precursor alone first goes on depositing at 50 °C in rev-vdW-DF2. Only bare C atoms and chains become graphite, so any other fragments can jam the face, and delay that by over 100 K.", "rev-vdW-DF2": 0.0, "r²SCAN+rVV10": 0.0, "optB88-vdW": 0.0, "RPBE": 0.0}, {"member": "Ni₂Al₃(10-11)", "note": "Any metal from the precursor by itself grows at this compound face's rates, though it would soon cover the face, so such growth may be false. The precursor's carbon has no sink in the model's main runs, so any that stays shuts the face, and limits the growth by assumption. A lack of deposition by the precursor alone, or a window's upper end, is therefore no sign that it's stable. In the other limit, if its carbon can also become graphite with no barrier, which may be too easy, the precursor alone first goes on depositing at 75 °C in rev-vdW-DF2. Only bare C atoms and chains become graphite, so any other fragments can jam the face, and delay that by over 100 K.", "rev-vdW-DF2": 0.0, "r²SCAN+rVV10": 0.0, "optB88-vdW": 0.0, "RPBE": 0.0}], "agreement": {"margin": 25.0, "all methods but RPBE": {"on_each_member's_sign": {"agree": 0, "disagree": 0, "too_close_to_tell": 3}, "on_each_pair's_order": {"agree": 0, "disagree": 0, "too_close_to_tell": 3}}, "all methods": {"on_each_member's_sign": {"agree": 0, "disagree": 0, "too_close_to_tell": 3}, "on_each_pair's_order": {"agree": 0, "disagree": 0, "too_close_to_tell": 3}}, "r²SCAN+rVV10 against rev-vdW-DF2": {"on_each_member's_sign": {"agree": 0, "disagree": 0, "too_close_to_tell": 3}, "on_each_pair's_order": {"agree": 0, "disagree": 0, "too_close_to_tell": 3}, "mean_difference": 0.0, "mean_absolute_difference_as_percent_of_the_mean_size": null, "mean_absolute_difference_in_changes_between_members_as_percent_of_their_mean_size": null}, "optB88-vdW against rev-vdW-DF2": {"on_each_member's_sign": {"agree": 0, "disagree": 0, "too_close_to_tell": 3}, "on_each_pair's_order": {"agree": 0, "disagree": 0, "too_close_to_tell": 3}, "mean_difference": 0.0, "mean_absolute_difference_as_percent_of_the_mean_size": null, "mean_absolute_difference_in_changes_between_members_as_percent_of_their_mean_size": null}, "RPBE against rev-vdW-DF2": {"on_each_member's_sign": {"agree": 0, "disagree": 0, "too_close_to_tell": 3}, "on_each_pair's_order": {"agree": 0, "disagree": 0, "too_close_to_tell": 3}, "mean_difference": 0.0, "mean_absolute_difference_as_percent_of_the_mean_size": null, "mean_absolute_difference_in_changes_between_members_as_percent_of_their_mean_size": null}}}]}